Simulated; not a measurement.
{"subject": "Segregation of W to the Σ11 (332)[1-10] symmetric tilt boundary of Mo (bcc)", "series": ["Guests at the Σ11 (332)[1-10] symmetric tilt boundary of Mo (bcc), in which the guest changes", "W at the grain boundaries of Mo (bcc), in which the boundary changes", "W at the Σ11 (332)[1-10] symmetric tilt boundary of bcc metals, in which the host changes"], "method": "Plane-wave PAW r²SCAN, at a cutoff of 450 eV, with no spin–orbit coupling, zero-point energy or entropy. The periodic cell has 152 sites and one guest for every 0.93 nm² of the boundary, 10.3 Å from its images. Its size is fixed, and its second boundary, whose atoms are held, is 13.0 Å away. The learned potential PET-MAD proposed forms at the boundary from 21 starts. r²SCAN relaxed 6 of those forms, mostly the likeliest to be lowest. The perfect crystal, in a cell of 128 sites, was searched likewise. The starts had the guest both on sites and in holes, and an atom that it replaces goes to the perfect crystal. A guest beside a vacancy wasn't tried, and a large one may lie lower there. Relaxations ran to 0.015 eV/Å, looser than the program's default, on 4 k-points with a Gaussian smearing of 0.25 eV. Each energy is a single point on 24 k-points, at a smearing of 0.15 eV, with a search for lower electronic states, extrapolated to no smearing. In those the program solves a few k-points and interpolates to the rest, which isn't its default, and the search's trials take a coarser mesh. The other cells' meshes are about as dense. The other methods are such single points on r²SCAN's lowest structures, scaled to their own volume of Mo: PBEsol (330 eV, lengths × 0.9932) and RPBE (330 eV, lengths × 1.008). Neighbours are an element's atoms up to 1.25 times as far as its nearest. A segregation energy is a form's energy less that of the guest's lowest form in the perfect crystal, so a negative one means that the boundary binds it. Whether the guest would dissolve or precipitate isn't tested.", "known_errors": "In our tests on 14 cases in metals, twice the area moved the lowest segregation energy by 0.04 eV on average (6% of the mean size, and at most 0.20 eV), and the change in the work of separation by 0.05 eV on average (5% of the mean size, and at most 0.39 eV). Harder searches on other potentials found a form over 0.05 eV lower, in the bulk or at the boundary, in none of 40 random cases, and on the faces in 1 of 40.", "lab_check": "This sort missed its lab check, of segregation energies in metals. Differences between guests' enthalpies in one metal were off by 0.43 eV, or 139% of their measured size. The median of three of our higher-energy boundaries stood for a polycrystal. Ours is the lowest site's energy at 0 K, while a measurement is made hot, and averages over many sites.", "clean_boundary": {"method": "r²SCAN", "crystal": "bcc", "sigma": 11, "disorientation_deg": 50.48, "energy_J_m2": 1.934, "excess_volume_A": 0.22, "work_of_separation_J_m2": 4.58, "roomiest_hole_radius_A": 2.0, "roomiest_hole_radius_in_the_bulk_A": 1.76, "repeat_in_coincidence_cells": 1, "found_by": "A search of 5,443 trials on interatomic potentials, ranked by the learned PET-MAD, varied the grains' slide, the boundary's number of atoms and its repeat, at the crystal's composition. r²SCAN relaxed the lowest candidates, and this is the lowest of those that ended soundly, or the simplest that ties with it. Another form lies within 3% of its energy."}, "in_the_perfect_crystal": [{"form": "in place of Mo", "r²SCAN": {"site_without_the_guest": {"neighbours": "14 Mo at a mean 2.91 Å", "Voronoi_volume_A3": 15.6}, "guest_to_neighbours_A": {"Mo": [2.73, 2.73, 2.73, 2.73, 2.73, 2.73, 2.73, 2.73, 3.15, 3.15, 3.15, 3.15, 3.15, 3.15]}, "guest_Voronoi_volume_A3": 15.7, "largest_move_of_the_host_A": 0.0, "guest_Bader_charge_e": -0.18}}], "at_the_boundary": [{"form": "in place of Mo, 3.8 Å from the plane", "such_places_per_nm2": 8.59, "r²SCAN": {"site_without_the_guest": {"neighbours": "14 Mo at a mean 2.91 Å", "Voronoi_volume_A3": 15.8}, "guest_to_neighbours_A": {"Mo": [2.72, 2.72, 2.72, 2.73, 2.74, 2.74, 2.75, 2.85, 3.08, 3.09, 3.14, 3.16, 3.16, 3.16]}, "guest_Voronoi_volume_A3": 15.8, "largest_move_of_the_host_A": 0.02, "guest_Bader_charge_e": -0.17, "segregation_energy_eV": 0.01}}, {"form": "in place of Mo, 3.1 Å from the plane (the tightest site)", "such_places_per_nm2": 8.59, "r²SCAN": {"site_without_the_guest": {"neighbours": "12 Mo at a mean 2.85 Å", "Voronoi_volume_A3": 15.3}, "guest_to_neighbours_A": {"Mo": [2.57, 2.69, 2.71, 2.71, 2.71, 2.74, 2.74, 2.74, 3.13, 3.14, 3.14, 3.14]}, "guest_Voronoi_volume_A3": 15.4, "largest_move_of_the_host_A": 0.02, "guest_Bader_charge_e": -0.13, "segregation_energy_eV": 0.05}}, {"form": "in place of Mo, 1.9 Å from the plane", "such_places_per_nm2": 8.59, "r²SCAN": {"site_without_the_guest": {"neighbours": "12 Mo at a mean 2.83 Å", "Voronoi_volume_A3": 15.5}, "guest_to_neighbours_A": {"Mo": [2.55, 2.67, 2.67, 2.68, 2.71, 2.71, 2.8, 2.8, 3.08, 3.08, 3.11, 3.14]}, "guest_Voronoi_volume_A3": 15.5, "largest_move_of_the_host_A": 0.02, "guest_Bader_charge_e": -0.22, "segregation_energy_eV": 0.07}}, {"form": "in place of Mo, 2.5 Å from the plane", "such_places_per_nm2": 8.59, "r²SCAN": {"site_without_the_guest": {"neighbours": "13 Mo at a mean 2.91 Å", "Voronoi_volume_A3": 16.5}, "guest_to_neighbours_A": {"Mo": [2.72, 2.72, 2.72, 2.74, 2.74, 2.75, 2.77, 3.01, 3.01, 3.14, 3.16, 3.17, 3.24]}, "guest_Voronoi_volume_A3": 16.5, "largest_move_of_the_host_A": 0.01, "guest_Bader_charge_e": -0.11, "segregation_energy_eV": 0.08}}, {"form": "in place of Mo, 1.0 Å from the plane (the roomiest site)", "such_places_per_nm2": 8.59, "r²SCAN": {"site_without_the_guest": {"neighbours": "13 Mo at a mean 2.99 Å", "Voronoi_volume_A3": 17.8}, "guest_to_neighbours_A": {"Mo": [2.67, 2.68, 2.78, 2.8, 2.81, 2.87, 2.98, 2.99, 3.21, 3.24, 3.24, 3.25, 3.26]}, "guest_Voronoi_volume_A3": 17.8, "largest_move_of_the_host_A": 0.02, "guest_Bader_charge_e": -0.08, "segregation_energy_eV": 0.12}}, {"form": "in place of Mo, 0.7 Å from the plane", "such_places_per_nm2": 8.59, "r²SCAN": {"site_without_the_guest": {"neighbours": "12 Mo at a mean 2.84 Å", "Voronoi_volume_A3": 15.6}, "guest_to_neighbours_A": {"Mo": [2.55, 2.56, 2.66, 2.66, 2.66, 2.91, 2.91, 2.99, 3.0, 3.02, 3.02, 3.11]}, "guest_Voronoi_volume_A3": 15.7, "largest_move_of_the_host_A": 0.02, "guest_Bader_charge_e": -0.25, "segregation_energy_eV": 0.14}}], "lowest_form": {"segregation_energy_eV": {"r²SCAN": 0.01, "PBEsol": 0.01, "RPBE": 0.01}, "agreement": "In r²SCAN, PBEsol and RPBE the value is within 0.05 eV of zero."}, "cohesion": {"method": "The cell is parted at the weakest cut that was found for the clean boundary (others may be as weak) by 13 Å of vacuum, with a dipole correction, and relaxed. The change in the work of separation is the guest's energy on the faces less that in its lowest form at the boundary (Rice and Wang's measure), so a positive one strengthens it and a negative one embrittles it. This is ideal brittle parting, with no plasticity, and it matters only as far as the guest gathers there. r²SCAN relaxed 3 of the potential's forms on the faces. Some places that would also draw an added Mo atom out of the perfect crystal aren't counted for an added guest.", "lab_check": "This sort passed its lab check, of the sign of a guest's effect on cohesion in metals. Most of those measurements are loose, and the size of the change is unchecked.", "with_the_guest_in_its_lowest_form_on_or_just_under_either_face": {"form": "in place of Mo, 3.1 Å beneath the outermost plane of a face", "r²SCAN": {"site_without_the_guest": {"neighbours": "14 Mo at a mean 2.90 Å", "Voronoi_volume_A3": 15.4}, "guest_to_neighbours_A": {"Mo": [2.58, 2.71, 2.71, 2.72, 2.75, 2.75, 2.75, 2.76, 3.13, 3.13, 3.17, 3.17, 3.17, 3.18]}, "guest_Voronoi_volume_A3": 15.5, "largest_move_of_the_host_A": 0.03, "guest_Bader_charge_e": -0.13, "change_in_work_function_eV": 0.0, "segregation_energy_eV": 0.01}, "change_in_work_of_separation_eV_per_guest": {"r²SCAN": 0.0, "PBEsol": 0.0, "RPBE": 0.0}, "at_this_coverage": {"r²SCAN": {"J_m2": 0.0, "percent_of_the_clean_work": 0.0}}, "agreement": "In r²SCAN, PBEsol and RPBE the value is within 0.05 eV of zero."}, "with_the_guest_left_where_that_cut_finds_it": "the same form"}, "structure": {"about": "The lowest form at the boundary, relaxed in r²SCAN, in Å, from the guest outwards. The boundary is normal to z.", "cell": [[8.912, 5.225, 0.0], [-8.912, 5.225, 0.0], [0.0, 0.0, 25.967]], "atoms": "W 0.00 0.00 0.00; Mo 2.23 -1.41 0.63; Mo -2.23 -1.41 0.63; Mo 0.00 2.38 1.33; Mo 0.00 -2.37 -1.36; Mo 2.23 1.43 -0.71; Mo -2.23 1.43 -0.71; Mo 0.00 0.48 -2.71; Mo 0.00 -0.51 2.80; Mo -2.23 0.94 1.92; Mo 2.23 0.94 1.92; Mo 0.00 -2.85 1.33; Mo 0.00 2.85 -1.36; Mo 2.22 -0.94 -2.04; Mo -2.23 -0.94 -2.04; Mo 2.23 -1.92 3.13; Mo -2.23 -1.92 3.14; Mo -4.46 0.00 0.00; Mo 4.46 0.00 0.00; Mo 2.23 -3.80 -0.71; Mo -2.23 -3.80 -0.71; Mo 2.23 3.82 0.63; Mo -2.23 3.82 0.63; Mo 2.22 1.91 -3.38; Mo 0.00 -1.89 -4.06; Mo -2.23 1.91 -3.38; Mo 2.22 0.68 4.44; Mo -2.24 0.68 4.44; Mo 2.23 3.30 3.13; Mo -2.23 3.30 3.13; Mo -0.01 2.09 4.74; Mo -4.45 2.37 1.33; Mo 4.46 2.37 1.33; Mo 0.00 5.22 0.00; Mo 4.45 -2.37 -1.36; Mo 2.22 -0.47 -4.71; Mo -4.46 -2.37 -1.36; Mo -2.23 -0.47 -4.71; Mo 2.22 -3.32 -3.38; Mo 4.45 0.48 -2.71; Mo -2.23 -3.32 -3.38; Mo -4.46 0.48 -2.71; Mo 0.00 3.34 -4.06; Mo 4.45 -0.51 2.82; Mo -4.46 -0.51 2.82; Mo 0.00 -4.74 -2.71; Mo 0.00 4.72 2.82; Mo -0.01 0.97 -5.42; Mo -0.01 -3.13 4.74; Mo -0.01 -0.25 6.24; Mo 2.22 -1.68 5.66; Mo -2.24 -1.68 5.66; Mo 4.45 -1.89 -4.06; Mo -4.46 -1.89 -4.06; Mo 4.45 2.10 4.74; Mo -4.46 2.10 4.74; Mo 2.22 2.37 -6.05; Mo -2.23 2.37 -6.05; Mo -0.01 -4.26 -5.42; Mo -0.01 -1.41 -6.75; Mo -6.68 0.94 1.92; Mo 6.69 0.94 1.92; Mo 2.22 3.54 5.65; Mo -2.24 3.54 5.65; Mo 2.22 -2.85 -6.05; Mo 6.68 -0.94 -2.04; Mo -6.69 -0.94 -2.04; Mo -2.23 -2.85 -6.05; Mo 4.45 0.97 -5.42; Mo -4.46 0.97 -5.42; Mo 2.22 1.20 6.93; Mo -2.24 1.20 6.93; Mo 2.22 0.02 -7.33; Mo 4.45 -0.25 6.24; Mo -2.23 0.02 -7.33; Mo -4.47 -0.25 6.24; Mo -0.01 3.82 -6.75; Mo -0.01 4.97 6.24; Mo -0.01 2.60 7.57; Mo -0.01 -2.62 7.57; Mo 6.67 0.68 4.44; Mo -6.69 0.68 4.44; Mo 6.68 -0.47 -4.71; Mo -6.69 -0.47 -4.71; Mo 4.45 -1.41 -6.75; Mo -4.46 -1.41 -6.75; Mo -0.01 1.47 -8.24; Mo 2.22 -1.19 8.28; Mo -2.24 -1.19 8.28; Mo -0.01 0.23 8.93; Mo -0.01 -3.75 -8.24; Mo 2.22 -2.34 -8.55; Mo -2.23 -2.34 -8.55; Mo 4.44 2.60 7.57; Mo -4.47 2.60 7.57; Mo 2.22 2.88 -8.55; Mo -2.23 2.88 -8.55; Mo 4.45 1.47 -8.24; Mo -4.46 1.47 -8.24; Mo 6.67 1.20 6.93; Mo -6.69 1.19 6.93; Mo 6.68 0.02 -7.33; Mo -6.69 0.02 -7.33; Mo 4.45 0.23 8.93; Mo -4.47 0.23 8.93; Mo 2.22 1.66 9.60; Mo -2.24 1.66 9.60; Mo 2.22 0.27 -9.85; Mo -2.23 0.27 -9.85; Mo -0.01 -1.14 -10.16; Mo -0.01 -4.99 8.93; Mo 2.22 -3.56 9.60; Mo -2.24 -3.56 9.60; Mo -0.01 -2.14 10.28; Mo 6.68 -1.19 8.28; Mo -6.69 -1.19 8.28; Mo -0.01 3.09 10.28; Mo -0.01 4.08 -10.16; Mo 4.45 -1.14 -10.16; Mo -4.46 -1.14 -10.16; Mo 2.22 -0.71 10.95; Mo -2.24 -0.71 10.95; Mo 4.45 -2.14 10.28; Mo -4.46 -2.14 10.28; Mo 2.22 -2.59 -11.07; Mo -2.23 -2.59 -11.07; Mo 2.22 2.63 -11.07; Mo -2.23 2.63 -11.07; Mo -0.01 0.72 11.62; Mo -0.01 1.20 -11.65; Mo 6.68 0.27 -9.85; Mo -6.69 0.27 -9.85; Mo -0.01 -4.02 -11.65; Mo -0.01 -4.51 11.62; Mo 4.45 0.72 11.62; Mo -4.46 0.72 11.62; Mo 4.45 1.20 -11.65; Mo -4.46 1.20 -11.65; Mo 2.22 -0.24 -12.35; Mo -2.24 -0.24 -12.35; Mo 2.22 2.14 12.27; Mo -2.24 2.14 12.27; Mo 6.67 -0.71 10.95; Mo 2.22 -3.08 12.27; Mo -2.24 -3.08 12.27; Mo -6.69 -0.71 10.95; Mo -0.01 -1.65 12.98; Mo -0.01 3.57 12.98; Mo 4.45 -1.65 12.98; Mo -4.46 -1.65 12.98; Mo 6.68 -0.24 -12.35; Mo -6.69 -0.24 -12.35"}, "run_times": ["relaxations with the learned potential PET-MAD, which propose the guest's sites, 3 runs (128 to 152 atoms): 51 to 273 s each on 16 vCPUs (AMD EPYC).", "r²SCAN relaxation, 12 runs (128 to 152 atoms): 177 to 725 s each on 8 vCPUs (AMD EPYC, Intel Xeon).", "r²SCAN single point, with a search for lower electronic states, in the DFT code, 8 runs (128 to 152 atoms): 340 to 1,580 s each on 16 vCPUs (AMD EPYC, Intel Xeon).", "r²SCAN single point, with a search for lower electronic states, in the DFT code, 4 runs (128 to 152 atoms): 34 to 62 s each on one H200.", "PBEsol stresses of the perfect crystal, for its lattice, in the DFT code (1 atoms): 5 s on 16 vCPUs (AMD EPYC).", "PBEsol single point, with a search for lower electronic states, in the DFT code, 6 runs (128 to 152 atoms): 20 to 34 s each on one H200.", "RPBE stresses of the perfect crystal, for its lattice, in the DFT code (1 atoms): 4 s on 16 vCPUs (AMD EPYC).", "RPBE single point, with a search for lower electronic states, in the DFT code, 5 runs (128 to 152 atoms): 20 to 29 s each on one H200.", "RPBE single point, with a search for lower electronic states, in the DFT code (128 atoms): 17 s on one H100.", "r²SCAN relaxation, 2 runs (152 atoms): 14 to 21 s each on one H200.", "r²SCAN relaxation, 3 runs (152 atoms): 285 to 666 s each on 16 vCPUs (AMD EPYC, Intel Xeon)."]}